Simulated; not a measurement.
{"formula": "CsSi3As3", "space_group": "Pbam", "property": "orbital make-up of the electronic states", "method": {"name": "r²SCAN+rVV10, with Löwdin's projections of the states", "program": "our DFT code", "known_error": "In our tests on 61 crystals, our DFT code and VASP agreed within 0.05 eV on a centre and 1 point on a share nine times in ten, but another choice of orbitals often changes a share by 10 to 60% of itself, and typically moves a centre by 0.1 eV, or by 0.3 for an early metal's d and 0.7 for a metal's p."}, "notes": ["Our DFT code projects the states on free atoms' orbitals, made orthogonal by Löwdin's method, and our own script averages over energy, so counts and shares are approximate.", "A shell's centre is the mean energy of the middle 80% of its filled states, over all its element's atoms, and its marks are the means around their 10% and 90% points. Its count includes its share of the bonds, so a formally empty shell has one too.", "Energies are from the valence-band top, and states are counted down to −17 eV. A shell may have gaps between its marks, so its centre is a mean and needn't be a level. Weight in a distant band can pull a mark far out, and the centre too.", "The shares of the highest filled and the lowest empty state are means over any states that are degenerate with them. Those within 0.3 eV can differ, since a flatter band nearby can outweigh that state.", "The rest of the states lies in shells that aren't named, such as most elements' outer s, or in no orbital, as between the atoms. Most metals' empty p shells aren't projected on, so their neighbours' counts and shares take in part of that weight.", "The empty d shell of Cs isn't projected on, so the other atoms' shares take in part of that weight.", "These states are calculated without spin–orbit coupling, which would split Cs 5p.", "The remaining notes are on the crystal's structure and ground state.", "The gap in r²SCAN+rVV10 is typically 20 to 30% too narrow, by our tests."], "values": {"filled_shells": {"Cs 5p": {"electrons_per_atom": 6.0, "centre_eV": -8.9, "lower_mark_eV": -9.5, "upper_mark_eV": -8.3}, "Si 3p": {"electrons_per_atom": 2.6, "centre_eV": null, "lower_mark_eV": null, "upper_mark_eV": -1.5}, "As 4s": {"electrons_per_atom": 1.6, "centre_eV": -10.37, "lower_mark_eV": -12.7, "upper_mark_eV": -4.3}, "As 4p": {"electrons_per_atom": 3.7, "centre_eV": -2.63, "lower_mark_eV": -6.8, "upper_mark_eV": -0.5}}, "shares_within_0.3_eV_of_the_valence_band_top_percent": {"As 4p": 79, "Si 3p": 11, "As 4s": 1, "the rest": 9}, "shares_within_0.3_eV_of_the_conduction_band_bottom_percent": {"Si 3p": 34, "As 4p": 28, "As 4s": 6, "the rest": 31}, "shares_of_the_highest_filled_state_percent": {"As 4p": 76, "Si 3p": 13, "As 4s": 1, "the rest": 10}, "shares_of_the_lowest_empty_state_percent": {"Si 3p": 35, "As 4p": 17, "As 4s": 9, "the rest": 39}}, "structure": {"cell": {"a": 10.036, "b": 20.604, "c": 3.699}, "sites": [["Cs", "4g", 0.2202, 0.1935, 0], ["Si", "4g", 0.1123, 0.9861, 0], ["Si", "4g", 0.1733, 0.8767, 0], ["Si", "4h", 0.0921, 0.4656, 0.5], ["As", "4g", 0.0865, 0.3925, 0], ["As", "4h", 0.0975, 0.8186, 0.5], ["As", "4h", 0.2189, 0.0371, 0.5]], "relaxed_in": "r²SCAN+rVV10", "starting_structure": "a guess, made by putting other elements into another crystal's structure, and relaxing or resizing it with learned potentials"}, "ground_state": {"method": "r²SCAN+rVV10", "program": "our DFT code", "energy_above_hull_meV_per_atom": 0, "magnetic_order": "none"}, "notes_on_the_results": {"notes": ["Part of Si 3p lies far down, among the s bands, which pull its lower mark down to −10.8 eV, and can pull its centre too, which comes out at −4.32 eV, so neither is given as a value.", "The highest energy at which Cs 5p holds most of the states is −8.13 eV, with no empty range between that and the next filled states."]}, "run_times": {"this_property": ["Our DFT code, r²SCAN+rVV10 single point with density of states (28 atoms, 63 k-points, 270-point k-mesh for the density of states): 1.9 min on 16 vCPUs (Intel Xeon)."]}}